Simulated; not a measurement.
{"series": "Fe clusters on Cu(100)", "what_changes": "the number of atoms", "about": "These values are gathered from the members' own records, and the series may have further members that aren't given here. A pair of members is compared in the methods that have both. The methods disagree on it if two put it in opposite orders, each by more than any stated margin, and it's otherwise too close to tell if one is within that margin. Signs are counted likewise. A percentage is null where the mean size is within the margin. Agreement between methods doesn't show that they're right.", "quantities": [{"quantity": "binding of the last atom, against a lone adatom, in eV", "methods_and_checks": ["Slab DFT in our DFT code, on the lowest flat and heaped clusters that a search with learned potentials and DFT found. Each semilocal method relaxed those, and any hybrid's or VASP's values are single points. A positive binding is a gain. One that breaks or much stretches a bond of the slab counts as reacted, and is used only where no other was found, or where most clusters react. A cluster is heaped if an atom sits on top of others, or stands over 1.2 Å above one and clearly further from the slab, so an upright one counts. Any other is called flat, and can be tilted, puckered or even three-dimensional. Either may be a saddle. This method missed our own marks against measurements. In r²SCAN+rVV10, dimers' binding on metals had a median error of 47% (0.09 eV; always guessing the measured median gives 34%), too strong in 6 of 14, with the right sign in 10 of 11 changes over 0.1 eV. Lone atoms' binding, nearly all on metals, had a median error of 26% (0.53 eV; always guessing the measured median gives 15%), too strong in 21 of 26, with the right sign in 48 of 62 changes over 0.1 eV. Whether the flat cluster of six is the lower gave the observed wetting in 50 of 59 pairs, and wrongly said 'wets' in 9 and 'does not wet' in 0, while guessing that metals alone are wetted gets 50. No nitride, silica or passivated face was among these. The search can miss a form's lowest cluster, and the slab, its mesh or a sheet's cell can be too small. A search of twice the effort from another seed, on 25 random pairs whose surface mostly stays intact, ended over 0.1 eV lower for 8 of 129 structures and as much higher for 1 (by at most 1.2 eV, or 11% of that one's binding against free atoms). It found 6 forms that the first hadn't, and missed 3. With a denser mesh (and a metal one layer thicker) or a wider sheet, the binding per atom of 12 clusters of four against free atoms moved by at most 0.09 eV (2%). Heaped less flat moved by at most 0.11 eV (10% of its mean size), but for one case whose new search missed the lowest heap, by 2.0 eV."], "members": [{"member": "2 atoms", "r²SCAN+rVV10": 0.62, "RPBE": 0.89}, {"member": "3 atoms", "r²SCAN+rVV10": 0.86, "RPBE": 0.94}, {"member": "4 atoms", "r²SCAN+rVV10": 1.05, "RPBE": 1.23}, {"member": "5 atoms", "r²SCAN+rVV10": 0.74, "RPBE": 0.99}, {"member": "6 atoms", "note": "Its own record lists doubts.", "r²SCAN+rVV10": 0.82, "RPBE": 0.73}], "agreement": {"margin": 0.05, "RPBE against r²SCAN+rVV10": {"on_each_member's_sign": {"agree": 5, "disagree": 0}, "on_each_pair's_order": {"agree": 5, "disagree": 2, "too_close_to_tell": 3}, "mean_difference": 0.138, "mean_absolute_difference_as_percent_of_the_mean_size": 21.3, "mean_absolute_difference_in_changes_between_members_as_percent_of_their_mean_size": 90.8}}}, {"quantity": "energy per atom over the bulk metal, in eV", "methods_and_checks": ["Slab DFT in our DFT code, on the lowest flat and heaped clusters that a search with learned potentials and DFT found. Each semilocal method relaxed those, and any hybrid's or VASP's values are single points. A positive binding is a gain. One that breaks or much stretches a bond of the slab counts as reacted, and is used only where no other was found, or where most clusters react. A cluster is heaped if an atom sits on top of others, or stands over 1.2 Å above one and clearly further from the slab, so an upright one counts. Any other is called flat, and can be tilted, puckered or even three-dimensional. Either may be a saddle. This method missed our own marks against measurements. In r²SCAN+rVV10, dimers' binding on metals had a median error of 47% (0.09 eV; always guessing the measured median gives 34%), too strong in 6 of 14, with the right sign in 10 of 11 changes over 0.1 eV. Lone atoms' binding, nearly all on metals, had a median error of 26% (0.53 eV; always guessing the measured median gives 15%), too strong in 21 of 26, with the right sign in 48 of 62 changes over 0.1 eV. Whether the flat cluster of six is the lower gave the observed wetting in 50 of 59 pairs, and wrongly said 'wets' in 9 and 'does not wet' in 0, while guessing that metals alone are wetted gets 50. No nitride, silica or passivated face was among these. The search can miss a form's lowest cluster, and the slab, its mesh or a sheet's cell can be too small. A search of twice the effort from another seed, on 25 random pairs whose surface mostly stays intact, ended over 0.1 eV lower for 8 of 129 structures and as much higher for 1 (by at most 1.2 eV, or 11% of that one's binding against free atoms). It found 6 forms that the first hadn't, and missed 3. With a denser mesh (and a metal one layer thicker) or a wider sheet, the binding per atom of 12 clusters of four against free atoms moved by at most 0.09 eV (2%). Heaped less flat moved by at most 0.11 eV (10% of its mean size), but for one case whose new search missed the lowest heap, by 2.0 eV."], "members": [{"member": "2 atoms", "r²SCAN+rVV10": 1.4, "RPBE": 1.33}, {"member": "3 atoms", "r²SCAN+rVV10": 1.22, "RPBE": 1.17}, {"member": "4 atoms", "r²SCAN+rVV10": 1.08, "RPBE": 1.01}, {"member": "5 atoms", "r²SCAN+rVV10": 1.06, "RPBE": 0.97}, {"member": "6 atoms", "note": "Its own record lists doubts.", "r²SCAN+rVV10": 1.03, "RPBE": 0.98}], "agreement": {"margin": 0.04, "RPBE against r²SCAN+rVV10": {"on_each_member's_sign": {"agree": 5, "disagree": 0}, "on_each_pair's_order": {"agree": 7, "disagree": 0, "too_close_to_tell": 3}, "mean_difference": -0.066, "mean_absolute_difference_as_percent_of_the_mean_size": 5.7, "mean_absolute_difference_in_changes_between_members_as_percent_of_their_mean_size": 11.1}}}, {"quantity": "heaped less flat, for the whole cluster (positive if flat is lower), in eV", "methods_and_checks": ["Slab DFT in our DFT code, on the lowest flat and heaped clusters that a search with learned potentials and DFT found. Each semilocal method relaxed those, and any hybrid's or VASP's values are single points. A positive binding is a gain. One that breaks or much stretches a bond of the slab counts as reacted, and is used only where no other was found, or where most clusters react. A cluster is heaped if an atom sits on top of others, or stands over 1.2 Å above one and clearly further from the slab, so an upright one counts. Any other is called flat, and can be tilted, puckered or even three-dimensional. Either may be a saddle. This method missed our own marks against measurements. In r²SCAN+rVV10, dimers' binding on metals had a median error of 47% (0.09 eV; always guessing the measured median gives 34%), too strong in 6 of 14, with the right sign in 10 of 11 changes over 0.1 eV. Lone atoms' binding, nearly all on metals, had a median error of 26% (0.53 eV; always guessing the measured median gives 15%), too strong in 21 of 26, with the right sign in 48 of 62 changes over 0.1 eV. Whether the flat cluster of six is the lower gave the observed wetting in 50 of 59 pairs, and wrongly said 'wets' in 9 and 'does not wet' in 0, while guessing that metals alone are wetted gets 50. No nitride, silica or passivated face was among these. The search can miss a form's lowest cluster, and the slab, its mesh or a sheet's cell can be too small. A search of twice the effort from another seed, on 25 random pairs whose surface mostly stays intact, ended over 0.1 eV lower for 8 of 129 structures and as much higher for 1 (by at most 1.2 eV, or 11% of that one's binding against free atoms). It found 6 forms that the first hadn't, and missed 3. With a denser mesh (and a metal one layer thicker) or a wider sheet, the binding per atom of 12 clusters of four against free atoms moved by at most 0.09 eV (2%). Heaped less flat moved by at most 0.11 eV (10% of its mean size), but for one case whose new search missed the lowest heap, by 2.0 eV."], "members": [{"member": "3 atoms", "r²SCAN+rVV10": 1.37, "RPBE": 0.94}, {"member": "4 atoms", "r²SCAN+rVV10": 0.94, "RPBE": 0.71}, {"member": "5 atoms", "r²SCAN+rVV10": -0.14, "RPBE": -0.43}, {"member": "6 atoms", "note": "Its own record lists doubts.", "r²SCAN+rVV10": 0.17, "RPBE": 0.09}], "agreement": {"margin": 0.05, "RPBE against r²SCAN+rVV10": {"on_each_member's_sign": {"agree": 4, "disagree": 0}, "on_each_pair's_order": {"agree": 6, "disagree": 0}, "mean_difference": -0.258, "mean_absolute_difference_as_percent_of_the_mean_size": 39.3, "mean_absolute_difference_in_changes_between_members_as_percent_of_their_mean_size": 20.9}}}]}